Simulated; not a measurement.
{"formula": "Rh2Be7", "space_group": "Cmcm", "property": "Bader charges", "method": {"name": "r²SCAN, with Bader's analysis of the density", "program": "our DFT code", "known_error": "In our tests on over 100 crystals, our DFT code's and VASP's mean charges of an element differed by 0.01 e in the median, and by about 0.3 e at most, in perchlorates, where our DFT code's match a calculation with all the electrons."}, "notes": ["A Bader charge is not an oxidation state: in a salt it's usually smaller, and in an alloy it also counts how the atoms share the space.", "Our own script averages the atoms' charges, and gives any maximum of the density on a bond between two like atoms of a non-metal or metalloid to those atoms.", "Electrons between the atoms, as in an electride, count as an atom's unless the density has a maximum there."], "values": {"mean_charges_e": {"Rh": -3.12, "Be": 1.46}, "mean_basin_volumes_Å3": {"Rh": 24.9, "Be": 2.3}, "electrons_outside_the_atoms_per_formula_unit": 3.98}, "structure": {"cell": {"a": 7.181, "b": 4.199, "c": 10.599}, "sites": [["Rh", "8f", 0, 0.1719, 0.1176], ["Be", "4c", 0, 0.6774, 0.25], ["Be", "8g", 0.2445, 0.4181, 0.25], ["Be", "16h", 0.1589, 0.3208, 0.5766]], "relaxed_in": "r²SCAN", "starting_structure": "a guess, made by putting other elements into another crystal's structure, and relaxing or resizing it with learned potentials"}, "ground_state": {"method": "r²SCAN", "program": "our DFT code", "energy_above_hull_meV_per_atom": 0, "magnetic_order": "none"}, "notes_on_the_results": {"notes": ["The density has maxima away from the nuclei, whose 3.98 electrons per formula unit belong to no atom.", "The basins leave out 17% of the cell, where the density is under 0.001 electrons per bohr³ or belongs to no atom."]}, "run_times": {"this_property": ["Our DFT code, r²SCAN single point with Bader charges (18 atoms, 576 k-points): 37 s on 16 vCPUs (Intel Xeon)."]}}